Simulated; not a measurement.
{"material": "Fm-3m NdTe(100) on Ia-3 Sc₂O₃(100)", "family": "metals on semiconductors and insulators", "design": {"substrate": "Sc2O3", "film": "NdTe", "fit": 1}, "method": "One abrupt interface between two stoichiometric slabs in vacuum, at 0 K, with the film strained to the substrate. Indices are on the axes of each space group's standard setting. Each crystal was relaxed beforehand in r²SCAN+rVV10 in VASP. The learned potential PET-MAD ranked its faces and endings, and with D3 chose the arrangement, and but for magnetic metals and some other magnets set the film's thinning and inner displacements and each slab's far face, which DFT holds as they are. r²SCAN+rVV10 in our DFT code (PAW, 480 eV, dipole correction) relaxed up to 6 Å on each side of the interface, and the same atoms of each slab alone, for up to three pairs of endings. The values are those of the pair with the highest work of separation less the cost of its two cuts, which is the potential's less what the bare slabs gain in DFT. Band edges are those of the unstrained bulk crystals in HSE06, plus any spin–orbit shift from r²SCAN in VASP, lined up by the atoms' potentials in each slab's middle, and followed to the interface along any field there.", "check_against_measurements": {"summary": "The barriers were compared with published measurements on 249 pairs, whatever face was measured and with a pair's two barriers related by its measured gap, and were 0.45 eV off for electrons and 0.53 for holes (root mean square), with the largest misses on wide gaps. Their differences between two substrates under one metal beat predicting none, though for electrons only narrowly without the gaps of over 5 eV, but those between two metals on one substrate didn't: they were 0.44 eV off against 0.38, though 70% of those measured at 0.2 eV or more had the right sign. The works were compared with those of 62 pairs, mostly from liquid drops on ceramics or glass and then raised by 28% (the median by which the solid metals' calculated surface energies exceed their liquids' measured surface tensions), and were 0.76 J/m² too high on average, most of all on nitrides, SiC and diamond, and their differences were worse than predicting none (1.04 against 0.54 J/m²). The dipole is unchecked. Where two metals' barriers were calculated to differ by 0.65 eV or more, the measured difference was typically a third of that, so a ranking of metals is the calculation's, and may not hold in real contacts. The 25 electron barriers that were calculated at 0.6 eV or less, with 1.5 eV or more for holes, were 0.5 eV too low on average. About a fifth of the library was added after this comparison: most of its magnets, ordered alloys and semimetals, every crystal of over 24 atoms, and those with Pr, Nd or a noble gas. Eleven electron barriers with those metals, seven of them Cr's, were then 0.77 eV off, or 0.43 without Cr on BN, which was 2.2 eV too low. Three more were stopped unfinished.", "properties": {"electron barrier": {"bar": "missed, with an error in a change of substrate of 0.63 eV, against a bar of 0.40 and 1.31 for predicting no change", "least_change_taken_as_resolved": "0.65 eV"}, "hole barrier": {"bar": "missed, with an error in a change of substrate of 0.80 eV, against a bar of 0.40 and 1.71 for predicting no change", "least_change_taken_as_resolved": "0.8 eV"}}, "failed": {"a barrier's change between two metals on one substrate": "an error of 0.44 eV, against a bar of 0.40 and 0.38 for predicting no change", "work of separation": "an error in a change of 1.04 J/m², against a bar of 0.45 and 0.54 for predicting no change"}}, "known_limit": "Against measurements of liquid metals on crystals with a gap, this method's works of separation did worse than predicting no change. They are those of ideal, clean faces, and can be many times the measured ones, above all on diamond, SiC and nitrides.", "warnings": ["The 4f electrons of Nd are held in the core, as for a trivalent atom, by pslibrary's PAW files with an added f projector that was set by agreement with VASP.", "Only those faces of Sc₂O₃ that have small cells were tried, so it may have one of lower energy.", "Nothing tests how far the two crystals would react in time, or whether this interface could be grown. Other faces, endings or oxygen contents can give very different values."], "caution": "Some of these results are doubtful; see the notes after them.", "substrate": {"formula": "Sc2O3", "space_group": "Ia-3", "lattice_lengths_A": [9.841, 9.841, 9.841], "face": "(100)", "cells_in_the_ending": 1, "outer_planes_before_relaxing": "O₂, Sc₂ at 1.2 Å, Sc₂ at 1.5 Å, O₆ at 2.3 Å (the cut goes through a plane of O₈, and leaves it partly filled, with O₂)", "on_the_relaxed_bare_face": "each element's outermost atom lies at a depth of 0.0 Å for O and 1.1 Å for Sc", "hse06_gap_eV": 5.69, "r2scan_rvv10_gap_without_spin_orbit_coupling_eV": 4.42, "spin_orbit_coupling_included": false, "bare_ionisation_energy_eV": 7.9, "bare_electron_affinity_eV": 2.22}, "film": {"formula": "NdTe", "space_group": "Fm-3m", "lattice_lengths_A": [6.339, 6.339, 6.339], "face": "(100)", "cells_in_the_ending": 1, "outer_planes_before_relaxing": "NdTe, NdTe at 3.2 Å", "on_the_relaxed_bare_face": "each element's outermost atom lies at a depth of 0.0 Å for Te and 0.7 Å for Nd", "note": "The lattice lengths are the unstrained crystal's, and the bare levels the strained film's.", "bare_work_function_eV": 3.33}, "fit": "5 cells of NdTe(100) on 1 of Sc₂O₃(100), with [031] along [001], in 96.9 Å² and 200 atoms; the film is strained by −1.8% and −1.8% in the plane and +0.5% along its normal", "values": {"electron_barrier_eV": 1.04, "hole_barrier_eV": 4.64, "work_of_separation_J_per_m2": 0.94, "shortest_distance_across_A": 2.22, "interface_dipole_eV": 0.07}, "standard_errors": {}, "definitions": {"electron_barrier_eV": "The substrate's conduction edge less the Fermi level.", "hole_barrier_eV": "The Fermi level less the substrate's valence edge.", "work_of_separation_J_per_m2": "The energy to part the interface into two relaxed slabs, with the film still strained.", "shortest_distance_across_A": "The shortest distance between an atom of the substrate and one of the film.", "interface_dipole_eV": "How far joining raises the film's levels against the substrate's, from where a common vacuum level puts them."}, "search": ["the learned potential PET-MAD, with D3's dispersion, relaxed 32 placings of 2 pairs of endings, and has a work of separation of 1.14 J/m² for this one", "Sc₂O₃ ends, before relaxing and in one cell of its face, in O₂, Sc₂ at 1.2 Å, Sc₂ at 1.5 Å, O₆ at 2.3 Å (the cut goes through a plane of O₈, and leaves it partly filled, with O₂)", "NdTe ends, before relaxing and in one cell of its face, in NdTe, NdTe at 3.2 Å", "the potential has no spin, and was given La in place of Nd"], "other_endings": [], "bonding": "shortest distance across 2.22 Å (Nd–O, the film's atom first); contacts within 1.17 times their covalent radii and 0.7 Å of both atoms' shortest: Nd–O 2.1 per nm² at 2.22 Å, Te–Sc 4.1 per nm² at 3.11–3.52 Å", "structure": {"cell_A": [[9.841, 0.0, 0.0], [0.0, 9.841, 0.0], [0.0, 0.0, 48.0]], "symbols": "O O Sc Sc Sc Sc O O O O O O O O O O Sc Sc Sc Sc Sc Sc Sc Sc O O O O O O O O O O O O Sc Sc Sc Sc Sc Sc Sc Sc O O O O O O O O O O O O Sc Sc Sc Sc Sc Sc Sc Sc O O O O O O O O O O O O Sc Sc Sc Sc Sc Sc Sc Sc O O O O O O O O O O O O Sc Sc Sc Sc Sc Sc Sc Sc O O O O O O O O O O O O Sc Sc Sc Sc Sc Sc Sc Sc O O O O O O O O O O O O Sc Sc Sc Sc Sc Sc Sc Sc O O O O O O O O O O Sc Sc Sc Sc O O Nd Te Nd Te Nd Te Nd Te Nd Te Nd Te Nd Te Nd Te Nd Te Nd Te Nd Te Nd Te Nd Te Nd Te Nd Te Nd Te Nd Te Nd Te Nd Te Nd Te", "substrate_atoms": 160, "positions_from_the_learned_potential_A": [[8.49, 6.12, 7.19], [6.27, 3.73, 7.19], [5.44, 2.52, 8.35], [9.33, 7.32, 8.35], [2.46, 0.0, 8.76], [7.38, 4.93, 8.31], [1.29, 8.14, 9.04], [8.74, 3.51, 9.34], [6.02, 6.34, 9.34], [3.63, 1.71, 9.04], [8.37, 8.75, 9.34], [6.4, 1.09, 9.34], [6.05, 3.67, 9.86], [1.22, 0.99, 9.84], [8.71, 6.17, 9.86], [3.7, 8.85, 9.85], [7.26, 7.45, 10.51], [7.51, 2.39, 10.51], [2.5, 2.33, 10.71], [2.43, 7.51, 10.71], [5.04, 0.36, 10.62], [9.57, 4.61, 10.73], [9.73, 9.48, 10.62], [5.19, 5.23, 10.73], [8.82, 1.15, 11.59], [3.82, 3.74, 11.54], [5.95, 8.69, 11.6], [1.11, 6.1, 11.54], [3.43, 1.07, 11.92], [1.5, 8.77, 11.92], [6.5, 6.04, 12.0], [8.26, 3.8, 12.0], [3.78, 6.43, 11.85], [6.12, 1.5, 12.05], [8.65, 8.34, 12.05], [1.14, 3.41, 11.85], [2.46, 4.92, 12.66], [7.38, 9.84, 12.75], [9.48, 2.45, 13.08], [0.32, 7.38, 13.07], [5.28, 7.4, 13.08], [4.6, 2.46, 13.07], [7.38, 4.92, 13.48], [2.46, 0.0, 13.45], [6.09, 3.4, 14.14], [3.75, 8.32, 14.14], [1.17, 1.52, 14.14], [8.67, 6.44, 14.14], [6.44, 8.78, 14.24], [8.32, 1.07, 14.24], [3.4, 3.85, 14.24], [1.52, 5.99, 14.24], [1.07, 8.67, 14.59], [5.99, 6.09, 14.59], [3.85, 1.17, 14.59], [8.78, 3.75, 14.59], [2.46, 2.46, 15.53], [2.46, 7.38, 15.53], [7.38, 7.38, 15.53], [7.38, 2.46, 15.53], [0.0, 5.27, 15.53], [4.92, 9.49, 15.53], [4.92, 4.57, 15.53], [0.0, 0.35, 15.53], [3.85, 6.09, 16.47], [8.78, 8.67, 16.47], [1.07, 3.75, 16.47], [5.99, 1.17, 16.47], [8.32, 5.99, 16.82], [6.44, 3.85, 16.82], [1.52, 1.07, 16.82], [3.4, 8.78, 16.82], [8.67, 1.52, 16.93], [1.17, 6.44, 16.93], [3.75, 3.4, 16.93], [6.09, 8.32, 16.93], [7.38, 0.0, 17.64], [2.46, 4.92, 17.64], [4.57, 7.38, 17.99], [5.27, 2.46, 17.99], [0.35, 2.46, 17.99], [9.49, 7.38, 17.99], [2.46, 0.0, 18.35], [7.38, 4.92, 18.35], [1.17, 8.32, 19.06], [8.67, 3.4, 19.06], [6.09, 6.44, 19.06], [3.75, 1.52, 19.06], [1.52, 3.85, 19.16], [3.4, 5.99, 19.16], [8.32, 8.78, 19.16], [6.44, 1.07, 19.16], [5.99, 3.75, 19.52], [1.07, 1.17, 19.52], [8.78, 6.09, 19.52], [3.85, 8.67, 19.52], [7.38, 7.38, 20.45], [7.38, 2.46, 20.45], [2.46, 2.46, 20.45], [2.46, 7.38, 20.45], [4.92, 0.35, 20.45], [0.0, 4.57, 20.45], [0.0, 9.49, 20.45], [4.92, 5.27, 20.45], [8.78, 1.17, 21.39], [3.85, 3.75, 21.39], [5.99, 8.67, 21.39], [1.07, 6.09, 21.39], [3.4, 1.07, 21.74], [1.52, 8.78, 21.74], [6.44, 5.99, 21.74], [8.32, 3.85, 21.74], [3.75, 6.44, 21.85], [6.09, 1.52, 21.85], [8.67, 8.32, 21.85], [1.17, 3.4, 21.85], [2.46, 4.92, 22.48], [7.38, 9.84, 22.5], [9.52, 2.46, 22.89], [0.36, 7.39, 22.87], [5.24, 7.39, 22.88], [4.56, 2.45, 22.87], [7.38, 4.92, 23.3], [2.46, 0.0, 23.23], [6.06, 3.42, 24.14], [3.72, 8.34, 23.97], [1.2, 1.5, 23.97], [8.71, 6.42, 24.14], [6.41, 8.8, 24.06], [8.35, 1.04, 24.06], [3.34, 3.81, 24.0], [1.58, 6.03, 24.0], [1.02, 8.68, 24.4], [6.02, 6.11, 24.46], [3.9, 1.16, 24.4], [8.74, 3.73, 24.46], [2.56, 2.38, 25.42], [2.36, 7.46, 25.42], [7.37, 7.55, 25.23], [7.4, 2.29, 25.24], [0.24, 5.22, 25.22], [4.85, 9.51, 25.36], [4.68, 4.62, 25.22], [0.07, 0.33, 25.37], [3.79, 6.15, 26.18], [8.62, 8.83, 26.24], [1.13, 3.69, 26.18], [6.14, 1.01, 26.24], [1.47, 1.1, 26.68], [3.45, 8.74, 26.67], [8.59, 1.69, 26.82], [1.14, 6.31, 26.64], [3.77, 3.53, 26.64], [6.17, 8.15, 26.81], [7.38, 9.84, 27.34], [2.46, 4.92, 27.46], [4.49, 7.4, 27.59], [0.43, 2.44, 27.59], [1.15, 3.91, 28.81], [3.78, 5.94, 28.81], [7.38, 4.94, 40.3], [8.36, 7.89, 40.81], [8.37, 7.88, 37.42], [7.38, 4.93, 37.19], [7.38, 4.93, 33.95], [8.35, 7.89, 34.22], [8.3, 7.9, 31.1], [7.39, 4.93, 30.58], [9.35, 1.0, 40.3], [0.49, 3.95, 40.81], [0.49, 3.95, 37.42], [9.35, 1.0, 37.19], [9.35, 0.97, 33.81], [0.5, 3.93, 34.17], [0.56, 3.95, 30.89], [9.37, 0.93, 30.24], [3.44, 2.97, 40.3], [4.43, 5.92, 40.81], [4.43, 5.92, 37.42], [3.44, 2.96, 37.19], [3.47, 2.95, 34.01], [4.43, 5.94, 34.17], [4.37, 5.91, 30.89], [3.57, 2.89, 30.77], [5.41, 8.88, 40.3], [6.4, 1.99, 40.81], [6.4, 1.98, 37.42], [5.41, 8.87, 37.19], [5.43, 8.89, 33.82], [6.42, 1.98, 34.22], [6.48, 1.96, 31.1], [5.42, 8.93, 30.2], [1.48, 6.91, 40.3], [2.46, 0.02, 40.81], [2.46, 0.01, 37.42], [1.48, 6.9, 37.19], [1.46, 6.91, 34.01], [2.47, 0.01, 34.16], [2.48, 0.01, 31.0], [1.37, 6.97, 30.76]], "relaxed_positions_A": [[8.49, 6.12, 7.19], [6.27, 3.73, 7.19], [5.44, 2.52, 8.35], [9.33, 7.32, 8.35], [2.46, 0.0, 8.76], [7.38, 4.93, 8.31], [1.29, 8.14, 9.04], [8.74, 3.51, 9.34], [6.02, 6.34, 9.34], [3.63, 1.71, 9.04], [8.37, 8.75, 9.34], [6.4, 1.09, 9.34], [6.05, 3.67, 9.86], [1.22, 0.99, 9.84], [8.71, 6.17, 9.86], [3.7, 8.85, 9.85], [7.26, 7.45, 10.51], [7.51, 2.39, 10.51], [2.5, 2.33, 10.71], [2.43, 7.51, 10.71], [5.04, 0.36, 10.62], [9.57, 4.61, 10.73], [9.73, 9.48, 10.62], [5.19, 5.23, 10.73], [8.82, 1.15, 11.59], [3.82, 3.74, 11.54], [5.95, 8.69, 11.6], [1.11, 6.1, 11.54], [3.43, 1.07, 11.92], [1.5, 8.77, 11.92], [6.5, 6.04, 12.0], [8.26, 3.8, 12.0], [3.78, 6.43, 11.85], [6.12, 1.5, 12.05], [8.65, 8.34, 12.05], [1.14, 3.41, 11.85], [2.46, 4.92, 12.66], [7.38, 9.84, 12.75], [9.48, 2.45, 13.08], [0.32, 7.38, 13.07], [5.28, 7.4, 13.08], [4.6, 2.46, 13.07], [7.38, 4.92, 13.48], [2.46, 0.0, 13.45], [6.09, 3.4, 14.14], [3.75, 8.32, 14.14], [1.17, 1.52, 14.14], [8.67, 6.44, 14.14], [6.44, 8.78, 14.24], [8.32, 1.07, 14.24], [3.4, 3.85, 14.24], [1.52, 5.99, 14.24], [1.07, 8.67, 14.59], [5.99, 6.09, 14.59], [3.85, 1.17, 14.59], [8.78, 3.75, 14.59], [2.46, 2.46, 15.53], [2.46, 7.38, 15.53], [7.38, 7.38, 15.53], [7.38, 2.46, 15.53], [0.0, 5.27, 15.53], [4.92, 9.49, 15.53], [4.92, 4.57, 15.53], [0.0, 0.35, 15.53], [3.85, 6.09, 16.47], [8.78, 8.67, 16.47], [1.07, 3.75, 16.47], [5.99, 1.17, 16.47], [8.32, 5.99, 16.82], [6.44, 3.85, 16.82], [1.52, 1.07, 16.82], [3.4, 8.78, 16.82], [8.67, 1.52, 16.93], [1.17, 6.44, 16.93], [3.75, 3.4, 16.93], [6.09, 8.32, 16.93], [7.38, 0.0, 17.64], [2.46, 4.92, 17.64], [4.57, 7.38, 17.99], [5.27, 2.46, 17.99], [0.35, 2.46, 17.99], [9.49, 7.38, 17.99], [2.46, 0.0, 18.35], [7.38, 4.92, 18.35], [1.17, 8.32, 19.06], [8.67, 3.4, 19.06], [6.09, 6.44, 19.06], [3.75, 1.52, 19.06], [1.52, 3.85, 19.16], [3.4, 5.99, 19.16], [8.32, 8.78, 19.16], [6.44, 1.07, 19.16], [5.99, 3.75, 19.52], [1.07, 1.17, 19.52], [8.78, 6.09, 19.52], [3.85, 8.67, 19.52], [7.38, 7.38, 20.45], [7.38, 2.46, 20.45], [2.46, 2.46, 20.45], [2.46, 7.38, 20.45], [4.92, 0.35, 20.45], [0.0, 4.57, 20.45], [0.0, 9.49, 20.45], [4.92, 5.27, 20.45], [8.78, 1.17, 21.39], [3.85, 3.75, 21.39], [5.99, 8.67, 21.39], [1.07, 6.09, 21.39], [3.4, 1.07, 21.74], [1.52, 8.78, 21.74], [6.44, 5.99, 21.74], [8.32, 3.85, 21.74], [3.75, 6.44, 21.85], [6.09, 1.52, 21.85], [8.67, 8.32, 21.85], [1.17, 3.4, 21.85], [2.46, 4.92, 22.51], [7.38, 9.84, 22.52], [9.52, 2.46, 22.92], [0.36, 7.4, 22.91], [5.24, 7.38, 22.92], [4.56, 2.45, 22.91], [7.38, 4.92, 23.33], [2.46, 0.0, 23.26], [6.06, 3.42, 24.13], [3.73, 8.34, 23.97], [1.19, 1.5, 23.97], [8.71, 6.42, 24.13], [6.42, 8.8, 24.05], [8.34, 1.05, 24.05], [3.35, 3.82, 24.01], [1.57, 6.02, 24.01], [1.02, 8.68, 24.41], [6.02, 6.11, 24.45], [3.9, 1.16, 24.41], [8.74, 3.73, 24.45], [2.56, 2.39, 25.47], [2.36, 7.45, 25.47], [7.37, 7.56, 25.27], [7.39, 2.28, 25.27], [0.24, 5.23, 25.27], [4.86, 9.49, 25.4], [4.68, 4.62, 25.27], [0.06, 0.35, 25.4], [3.8, 6.16, 26.17], [8.62, 8.84, 26.24], [1.12, 3.68, 26.17], [6.15, 1.01, 26.24], [1.48, 1.1, 26.67], [3.44, 8.74, 26.67], [8.62, 1.67, 26.79], [1.14, 6.32, 26.66], [3.78, 3.52, 26.66], [6.14, 8.17, 26.79], [7.38, 9.84, 27.39], [2.46, 4.92, 27.54], [4.49, 7.41, 27.65], [0.43, 2.43, 27.65], [1.14, 3.91, 28.78], [3.78, 5.93, 28.78], [7.38, 4.93, 40.23], [8.37, 7.88, 40.74], [8.37, 7.88, 37.35], [7.38, 4.92, 37.12], [7.38, 4.93, 33.7], [8.33, 7.91, 34.17], [8.3, 7.84, 31.08], [7.38, 4.92, 30.37], [9.35, 0.99, 40.23], [0.49, 3.95, 40.74], [0.5, 3.94, 37.35], [9.35, 0.99, 37.12], [9.34, 0.98, 33.47], [0.49, 3.9, 34.16], [0.53, 3.95, 30.92], [9.34, 0.89, 30.18], [3.45, 2.96, 40.23], [4.43, 5.91, 40.74], [4.43, 5.91, 37.35], [3.45, 2.96, 37.12], [3.49, 2.95, 33.92], [4.43, 5.95, 34.16], [4.4, 5.9, 30.92], [3.54, 2.9, 30.75], [5.42, 8.87, 40.23], [6.4, 1.98, 40.74], [6.4, 1.97, 37.35], [5.42, 8.86, 37.12], [5.43, 8.87, 33.46], [6.44, 1.94, 34.17], [6.47, 2.01, 31.08], [5.43, 8.96, 30.18], [1.48, 6.9, 40.23], [2.46, 0.01, 40.74], [2.46, 0.0, 37.35], [1.48, 6.89, 37.12], [1.43, 6.9, 33.92], [2.46, 0.0, 34.15], [2.46, 0.0, 31.05], [1.38, 6.94, 30.75]], "largest_force_eV_per_A": 0.079}, "notes_on_the_results": {"warnings": ["Sc₂O₃'s bare levels, and so the dipole, are those of its partly filled plane, and may be far from a real surface's. So may the line-up, where the crystals hardly bond."]}, "run_times": ["structure search with the learned potential PET-MAD and D3 (200 atoms): 585 s on 16 vCPUs (AMD EPYC).", "r²SCAN+rVV10 potentials and edges of a bulk crystal in our DFT code (40 atoms): 10 s on 16 vCPUs (Intel Xeon).", "HSE06 band edges of a bulk crystal in our DFT code (40 atoms): 41 s on 60 vCPUs (AMD EPYC).", "r²SCAN+rVV10 relaxation of a slab in our DFT code, 3 runs (40 to 200 atoms): 65 to 981 s each on 16 vCPUs (AMD EPYC, Intel Xeon).", "r²SCAN+rVV10 single point of a slab in our DFT code (200 atoms): 614 s on 60 vCPUs (Intel Xeon).", "r²SCAN+rVV10 single point of a slab in our DFT code, 2 runs (40 to 160 atoms): 61 to 517 s each on 16 vCPUs (Intel Xeon)."]}